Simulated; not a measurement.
{"formula": "VFe2Pt6", "space_group": "Fmmm", "property": "orbital make-up of the electronic states", "method": {"name": "r²SCAN, with Löwdin's projections of the states", "program": "our DFT code", "known_error": "In our tests on 61 crystals, our DFT code and VASP agreed within 0.05 eV on a centre and 1 point on a share nine times in ten, but another choice of orbitals often changes a share by 10 to 60% of itself, and typically moves a centre by 0.1 eV, or by 0.3 for an early metal's d and 0.7 for a metal's p."}, "notes": ["Our DFT code projects the states on free atoms' orbitals, made orthogonal by Löwdin's method, and our own script averages over energy, so counts and shares are approximate.", "A shell's centre is the mean energy of the middle 80% of its filled states, over all its element's atoms, and its marks are the means around their 10% and 90% points. Its count includes its share of the bonds, so a formally empty shell has one too.", "Energies are from the Fermi level, and states are counted down to −12 eV, or −17 for V 3d. A shell may have gaps between its marks, so its centre is a mean and needn't be a level. Weight in a distant band can pull a mark far out, and the centre too.", "Densities of states are of both spins, and are converged to about 5%, except beside narrow peaks and in dips. Those at the Fermi level are averaged over about 0.1 eV, so beside a steep edge they take in its tail.", "The rest of the states lies in shells that aren't named, such as most elements' outer s, or in no orbital, as between the atoms. Most metals' empty p shells aren't projected on, so their neighbours' counts and shares take in part of that weight.", "These states are calculated without spin–orbit coupling, which would split Pt 5d.", "The remaining notes are on the crystal's structure and ground state.", "r²SCAN can give a metal moments that are too large, or that the real one lacks, and can choose the wrong order."], "structure": {"cell": {"a": 3.88, "b": 11.49, "c": 11.658}, "sites": [["V", "4a", 0, 0, 0], ["Fe", "8i", 0, 0, 0.3355], ["Pt", "8h", 0, 0.3431, 0], ["Pt", "16m", 0, 0.1566, 0.1667]], "relaxed_in": "r²SCAN", "starting_structure": "a guess, made by putting other elements into another crystal's structure, and relaxing or resizing it with learned potentials"}, "values": {"filled_shells": {"V 3d": {"electrons_per_atom": 3.8, "centre_eV": -2.48, "lower_mark_eV": -5.6, "upper_mark_eV": -0.5}, "Fe 3d": {"electrons_per_atom": 6.5, "centre_eV": -3.74, "lower_mark_eV": -5.8, "upper_mark_eV": -1.1}, "Pt 5d": {"electrons_per_atom": 9.0, "centre_eV": -3.71, "lower_mark_eV": -6.2, "upper_mark_eV": -1.3}}, "states_at_the_fermi_level_per_eV_per_atom": 0.57, "mean_states_per_eV_per_atom_in_ranges_from_the_fermi_level": {"−1.5 to 0 eV": 0.84, "−0.3 to 0 eV": 0.52, "0 to 0.3 eV": 0.6, "0 to 1.5 eV": 0.91}, "shares_at_the_fermi_level_percent": {"Pt 5d": 40, "Fe 3d": 31, "V 3d": 14, "the rest": 15}, "states_at_the_fermi_level_per_eV_per_atom_of_its_element": {"V 3d": 0.71, "Fe 3d": 0.8, "Pt 5d": 0.34}}, "ground_state": {"method": "r²SCAN", "program": "our DFT code", "energy_above_hull_meV_per_atom": 0, "magnetic_order": "ferrimagnetic"}, "notes_on_the_results": {"notes": ["Within 1.5 eV of the Fermi level the density of states, per eV and atom and averaged over about 0.1 eV, is highest (1.42) at +1.35 eV. Within 1.5 eV of the Fermi level it is lowest (0.51) at −0.25 eV."]}, "run_times": {"this_property": ["Our DFT code, r²SCAN single point with density of states (9 atoms, 10×10×10 k-mesh, 19×19×19 k-mesh for the density of states, spin-polarised): 2.8 min on 16 vCPUs (AMD EPYC)."]}}